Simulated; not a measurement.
{"series": "O replaced by 2 F, on a rearranged form of fluorinated α-Al₂O₃(1-102), with terminal F and bridging F", "what_changes": "the coverage", "about": "These values are gathered from the members' own records, and the series may have further members that aren't given here. A pair of members is compared in the methods that have both. The methods disagree on it if two put it in opposite orders, each by more than any stated margin, and it's otherwise too close to tell if one is within that margin. Signs are counted likewise. A percentage is null where the mean size is within the margin. Agreement between methods doesn't show that they're right.", "quantities": [{"quantity": "the mean energy of O(surface) + 2 HF(g) → 2 F(surface) + H₂O(g), in eV", "methods_and_checks": ["r²SCAN+rVV10, on the lowest structures that a search on learned potentials and DFT's relaxations found. A mean or a change counts from the starting surface. RPBE, rev-vdW-DF2 and HSE06 are single points on the r²SCAN+rVV10 structures and lattice, and of those only rev-vdW-DF2 has dispersion. The cell keeps the untreated lattice, so a modified layer can be strained. Energies have no zero-point, thermal or spin–orbit terms, and none is a barrier. These values haven't been checked against measurements. The starting surface is a rearranged form, which a search with nothing added found below the surface as it was first made."], "members": [{"member": "0.8 per nm², or 1/5 for each (1×1) cell of the unreconstructed face", "note": "Back bonds broken in the cell, besides those of the atoms that were exchanged: 14 (10 of them to the starting surface's bridging OH, NHₓ or F). Added atoms that lie beneath a neighbour: 0. Atoms other than H, N, O, S and halogens that lie over 1.2 Å from the starting places that they best match: 9 Al (up to 5.1 Å; 1 lifted by over 1.5 Å, and at most 1.9). With so many moved, another matching of the atoms could give far fewer broken and new bonds. New bonds among the surface's own atoms: 18 Al–O and 10 Al–F.", "r²SCAN+rVV10": -1.85, "RPBE": -0.66, "rev-vdW-DF2": -1.57, "HSE06": -1.19}, {"member": "1.6 per nm², or 2/5 for each (1×1) cell of the unreconstructed face", "note": "Back bonds broken in the cell, besides those of the atoms that were exchanged: 15 (11 of them to the starting surface's bridging OH, NHₓ or F). Added atoms that lie beneath a neighbour: 0. Atoms other than H, N, O, S and halogens that lie over 1.2 Å from the starting places that they best match: 10 Al (up to 5.1 Å; 2 lifted by over 1.5 Å, and at most 2.0). With so many moved, another matching of the atoms could give far fewer broken and new bonds. New bonds among the surface's own atoms: 16 Al–O and 12 Al–F. These changes count from the rearranged start. Of the back bonds of the surface as it was first made it breaks fewer (14), so some may only undo that rearrangement.", "r²SCAN+rVV10": -1.91, "RPBE": -1.34, "rev-vdW-DF2": -1.71, "HSE06": -1.6}, {"member": "2.5 per nm², or 3/5 for each (1×1) cell of the unreconstructed face", "note": "Back bonds broken in the cell, besides those of the atoms that were exchanged: 12 (8 of them to the starting surface's bridging OH, NHₓ or F). Added atoms that lie beneath a neighbour: 0. Atoms other than H, N, O, S and halogens that lie over 1.2 Å from the starting places that they best match: 9 Al (up to 4.4 Å; 3 lifted by over 1.5 Å, and at most 2.4). With so many moved, another matching of the atoms could give far fewer broken and new bonds. New bonds among the surface's own atoms: 15 Al–O and 8 Al–F. These changes count from the rearranged start. Of the back bonds of the surface as it was first made it breaks fewer (10), so some may only undo that rearrangement.", "r²SCAN+rVV10": -1.89, "RPBE": -1.3, "rev-vdW-DF2": -1.65, "HSE06": -1.57}, {"member": "3.3 per nm², or 4/5 for each (1×1) cell of the unreconstructed face", "note": "Back bonds broken in the cell, besides those of the atoms that were exchanged: 11 (7 of them to the starting surface's bridging OH, NHₓ or F). Added atoms that lie beneath a neighbour: 2. Atoms other than H, N, O, S and halogens that lie over 1.2 Å from the starting places that they best match: 10 Al (up to 5.2 Å; 3 lifted by over 1.5 Å, and at most 3.2). With so many moved, another matching of the atoms could give far fewer broken and new bonds. New bonds among the surface's own atoms: 11 Al–O and 8 Al–F.", "r²SCAN+rVV10": -1.79, "RPBE": -1.24, "rev-vdW-DF2": -1.53, "HSE06": -1.5}, {"member": "4.9 per nm², or 6/5 for each (1×1) cell of the unreconstructed face", "note": "Back bonds broken in the cell, besides those of the atoms that were exchanged: 12 (9 of them to the starting surface's bridging OH, NHₓ or F). Added atoms that lie beneath a neighbour: 1. Atoms other than H, N, O, S and halogens that lie over 1.2 Å from the starting places that they best match: 9 Al (up to 3.8 Å; 3 lifted by over 1.5 Å, and at most 2.2). With so many moved, another matching of the atoms could give far fewer broken and new bonds. New bonds among the surface's own atoms: 9 Al–O and 11 Al–F.", "r²SCAN+rVV10": -1.78, "RPBE": -1.15, "rev-vdW-DF2": -1.5, "HSE06": -1.43}], "agreement": {"margin": 0.03, "all methods": {"on_each_member's_sign": {"agree": 5, "disagree": 0}, "on_each_pair's_order": {"agree": 6, "disagree": 2, "too_close_to_tell": 2}}, "RPBE against r²SCAN+rVV10": {"on_each_member's_sign": {"agree": 5, "disagree": 0}, "on_each_pair's_order": {"agree": 6, "disagree": 2, "too_close_to_tell": 2}, "mean_difference": 0.706, "mean_absolute_difference_as_percent_of_the_mean_size": 38.3, "mean_absolute_difference_in_changes_between_members_as_percent_of_their_mean_size": 372.2}, "rev-vdW-DF2 against r²SCAN+rVV10": {"on_each_member's_sign": {"agree": 5, "disagree": 0}, "on_each_pair's_order": {"agree": 8, "disagree": 0, "too_close_to_tell": 2}, "mean_difference": 0.252, "mean_absolute_difference_as_percent_of_the_mean_size": 13.7, "mean_absolute_difference_in_changes_between_members_as_percent_of_their_mean_size": 55.6}, "HSE06 against r²SCAN+rVV10": {"on_each_member's_sign": {"agree": 5, "disagree": 0}, "on_each_pair's_order": {"agree": 6, "disagree": 2, "too_close_to_tell": 2}, "mean_difference": 0.386, "mean_absolute_difference_as_percent_of_the_mean_size": 20.9, "mean_absolute_difference_in_changes_between_members_as_percent_of_their_mean_size": 216.7}}}, {"quantity": "the rise of the vacuum level over the slab's inside, in eV", "methods_and_checks": ["r²SCAN+rVV10, on the lowest structures that a search on learned potentials and DFT's relaxations found. A mean or a change counts from the starting surface. RPBE, rev-vdW-DF2 and HSE06 are single points on the r²SCAN+rVV10 structures and lattice, and of those only rev-vdW-DF2 has dispersion. The cell keeps the untreated lattice, so a modified layer can be strained. Energies have no zero-point, thermal or spin–orbit terms, and none is a barrier. These values haven't been checked against measurements. The starting surface is a rearranged form, which a search with nothing added found below the surface as it was first made. A rebuilt layer's shift of levels depends on the structure that its search ended in, which all the methods share. In 76 such layers a second search moved it by a mean 22% (0.24 eV) in r²SCAN+rVV10, and by up to 2 eV, with a change of sign. It moved 78 plain overlayers' shifts by a mean 4%, and seven of those by 0.05 to 0.5 eV."], "members": [{"member": "0.8 per nm², or 1/5 for each (1×1) cell of the unreconstructed face", "r²SCAN+rVV10": 0.92, "RPBE": 0.9, "rev-vdW-DF2": 0.89, "HSE06": 0.93}, {"member": "1.6 per nm², or 2/5 for each (1×1) cell of the unreconstructed face", "r²SCAN+rVV10": 1.06, "RPBE": 1.05, "rev-vdW-DF2": 1.03, "HSE06": 1.08}, {"member": "2.5 per nm², or 3/5 for each (1×1) cell of the unreconstructed face", "r²SCAN+rVV10": 0.86, "RPBE": 0.84, "rev-vdW-DF2": 0.83, "HSE06": 0.88}, {"member": "3.3 per nm², or 4/5 for each (1×1) cell of the unreconstructed face", "r²SCAN+rVV10": 0.48, "RPBE": 0.47, "rev-vdW-DF2": 0.46, "HSE06": 0.49}, {"member": "4.9 per nm², or 6/5 for each (1×1) cell of the unreconstructed face", "r²SCAN+rVV10": 0.95, "RPBE": 0.93, "rev-vdW-DF2": 0.92, "HSE06": 0.96}], "agreement": {"margin": 0.03, "all methods": {"on_each_member's_sign": {"agree": 5, "disagree": 0}, "on_each_pair's_order": {"agree": 9, "disagree": 0, "too_close_to_tell": 1}}, "RPBE against r²SCAN+rVV10": {"on_each_member's_sign": {"agree": 5, "disagree": 0}, "on_each_pair's_order": {"agree": 9, "disagree": 0, "too_close_to_tell": 1}, "mean_difference": -0.016, "mean_absolute_difference_as_percent_of_the_mean_size": 1.9, "mean_absolute_difference_in_changes_between_members_as_percent_of_their_mean_size": 2.4}, "rev-vdW-DF2 against r²SCAN+rVV10": {"on_each_member's_sign": {"agree": 5, "disagree": 0}, "on_each_pair's_order": {"agree": 9, "disagree": 0, "too_close_to_tell": 1}, "mean_difference": -0.028, "mean_absolute_difference_as_percent_of_the_mean_size": 3.3, "mean_absolute_difference_in_changes_between_members_as_percent_of_their_mean_size": 1.6}, "HSE06 against r²SCAN+rVV10": {"on_each_member's_sign": {"agree": 5, "disagree": 0}, "on_each_pair's_order": {"agree": 9, "disagree": 0, "too_close_to_tell": 1}, "mean_difference": 0.014, "mean_absolute_difference_as_percent_of_the_mean_size": 1.6, "mean_absolute_difference_in_changes_between_members_as_percent_of_their_mean_size": 2.4}}}, {"quantity": "the energy to take off AlF₃(g), in eV", "methods_and_checks": ["r²SCAN+rVV10. Each value is one local removal from the lowest structure that a search found, with ligands from within 5 Å. What stays behind was only relaxed, so a value is an upper bound, and can jump by several eV between members with the atom that was within reach and how well its hole heals. All the methods share those structures, so their agreement doesn't make such a jump a trend in etching. None has been checked against a measurement. RPBE, rev-vdW-DF2 and HSE06 are single points on the r²SCAN+rVV10 structures and lattice, and of those only rev-vdW-DF2 has dispersion. The cell keeps the untreated lattice, so a modified layer can be strained. Energies have no zero-point, thermal or spin–orbit terms, and none is a barrier."], "members": [{"member": "0.8 per nm², or 1/5 for each (1×1) cell of the unreconstructed face", "note": "Bonds cut: 2 Al–F. It had 3 of its 3 ligands already.", "r²SCAN+rVV10": 3.22, "RPBE": 2.16, "rev-vdW-DF2": 2.82, "HSE06": 2.72}, {"member": "1.6 per nm², or 2/5 for each (1×1) cell of the unreconstructed face", "note": "Bonds cut: 2 Al–F. It had 3 of its 3 ligands already.", "r²SCAN+rVV10": 3.26, "RPBE": 2.11, "rev-vdW-DF2": 2.85, "HSE06": 2.69}, {"member": "2.5 per nm², or 3/5 for each (1×1) cell of the unreconstructed face", "note": "Bonds cut: 4 Al–F. It had 3 of its 3 ligands already.", "r²SCAN+rVV10": 3.84, "RPBE": 2.08, "rev-vdW-DF2": 3.17, "HSE06": 3.03}, {"member": "3.3 per nm², or 4/5 for each (1×1) cell of the unreconstructed face", "note": "Bonds cut: 5 Al–F. It had 3 of its 3 ligands, but by the net change it left 1 of those behind, and took 1 from other atoms. With the rest in its lowest known form it would be 3.22 eV in r²SCAN+rVV10.", "r²SCAN+rVV10": 3.52, "RPBE": 2.12, "rev-vdW-DF2": 2.98, "HSE06": 2.85}, {"member": "4.9 per nm², or 6/5 for each (1×1) cell of the unreconstructed face", "note": "Bonds cut: 5 Al–F. It had 3 of its 3 ligands already.", "r²SCAN+rVV10": 3.74, "RPBE": 1.76, "rev-vdW-DF2": 3.01, "HSE06": 2.87}], "agreement": {"margin": 0.03, "all methods": {"on_each_member's_sign": {"agree": 5, "disagree": 0}, "on_each_pair's_order": {"agree": 1, "disagree": 7, "too_close_to_tell": 2}}, "RPBE against r²SCAN+rVV10": {"on_each_member's_sign": {"agree": 5, "disagree": 0}, "on_each_pair's_order": {"agree": 1, "disagree": 7, "too_close_to_tell": 2}, "mean_difference": -1.47, "mean_absolute_difference_as_percent_of_the_mean_size": 41.8, "mean_absolute_difference_in_changes_between_members_as_percent_of_their_mean_size": 142.4}, "rev-vdW-DF2 against r²SCAN+rVV10": {"on_each_member's_sign": {"agree": 5, "disagree": 0}, "on_each_pair's_order": {"agree": 8, "disagree": 0, "too_close_to_tell": 2}, "mean_difference": -0.55, "mean_absolute_difference_as_percent_of_the_mean_size": 15.6, "mean_absolute_difference_in_changes_between_members_as_percent_of_their_mean_size": 53.5}, "HSE06 against r²SCAN+rVV10": {"on_each_member's_sign": {"agree": 5, "disagree": 0}, "on_each_pair's_order": {"agree": 8, "disagree": 0, "too_close_to_tell": 2}, "mean_difference": -0.684, "mean_absolute_difference_as_percent_of_the_mean_size": 19.5, "mean_absolute_difference_in_changes_between_members_as_percent_of_their_mean_size": 57.0}}}, {"quantity": "the mean energy of O(surface) + 2 HF(g) → 2 F(surface) + H₂O(g), with the RPA, in eV", "methods_and_checks": ["r²SCAN+rVV10, as for the other mean energy. The RPA is exact exchange and the random-phase approximation's correlation on PBEsol's orbitals, in the DFT code, as single points without spin on the r²SCAN+rVV10 structures, and rSE adds renormalised single excitations. The slabs have one shifted k-point, or 2×2 where that needed a large correction, and 10 Å or more of vacuum, and the response a cutoff of 200 eV, with the DFT code's own corrections for the mesh and that cutoff. A 2×2 mesh moved three such energies by at most 2%, and six with large corrections by 1 to 22% (about 0.02 eV at most). 400 eV moved three on Si(100) by about 1%. These values haven't been checked against measurements."], "members": [{"member": "0.8 per nm², or 1/5 for each (1×1) cell of the unreconstructed face", "r²SCAN+rVV10": -1.85, "RPA": -1.43, "RPA+rSE": -2.04}, {"member": "1.6 per nm², or 2/5 for each (1×1) cell of the unreconstructed face", "r²SCAN+rVV10": -1.91, "RPA": -1.72, "RPA+rSE": -1.98}, {"member": "2.5 per nm², or 3/5 for each (1×1) cell of the unreconstructed face", "r²SCAN+rVV10": -1.89, "RPA": -1.67, "RPA+rSE": -1.89}, {"member": "3.3 per nm², or 4/5 for each (1×1) cell of the unreconstructed face", "r²SCAN+rVV10": -1.79, "RPA": -1.56, "RPA+rSE": -1.76}, {"member": "4.9 per nm², or 6/5 for each (1×1) cell of the unreconstructed face", "r²SCAN+rVV10": -1.78, "RPA": -1.53, "RPA+rSE": -1.71}], "agreement": {"margin": 0.03, "all methods": {"on_each_member's_sign": {"agree": 5, "disagree": 0}, "on_each_pair's_order": {"agree": 4, "disagree": 4, "too_close_to_tell": 2}}, "RPA against r²SCAN+rVV10": {"on_each_member's_sign": {"agree": 5, "disagree": 0}, "on_each_pair's_order": {"agree": 6, "disagree": 2, "too_close_to_tell": 2}, "mean_difference": 0.262, "mean_absolute_difference_as_percent_of_the_mean_size": 14.2, "mean_absolute_difference_in_changes_between_members_as_percent_of_their_mean_size": 136.1}, "RPA+rSE against r²SCAN+rVV10": {"on_each_member's_sign": {"agree": 5, "disagree": 0}, "on_each_pair's_order": {"agree": 6, "disagree": 2, "too_close_to_tell": 2}, "mean_difference": -0.032, "mean_absolute_difference_as_percent_of_the_mean_size": 3.9, "mean_absolute_difference_in_changes_between_members_as_percent_of_their_mean_size": 172.2}}}]}